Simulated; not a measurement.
{"series": "Ordered monolayers: R = phenyl; bare monoclinic HfO₂(-111); 4.58 molecules per nm²", "what_changes": "the head", "about": "These values are gathered from the members' own records, and the series may have further members that aren't given here. A pair of members is compared in the methods that have both. The methods disagree on it if two put it in opposite orders, each by more than any stated margin, and it's otherwise too close to tell if one is within that margin. Signs are counted likewise. A percentage is null where the mean size is within the margin. Agreement between methods doesn't show that they're right.", "quantities": [{"quantity": "the energy of the equation, per molecule, in eV", "methods_and_checks": ["Plane-wave PAW DFT in VASP 6.6.1, at 0 K with no vibrations. rev-vdW-DF2 relaxed the structures, and r²SCAN+rVV10, optB88-vdW and BEEF-vdW are single points on those. These calculations missed our marks against measured monolayers, as their changes of work function are off by 69 to 87%, mostly too negative, and their energies are unchecked. A second, harder search of 55 random layers found a packing over 0.1 eV lower for 3 of them, by up to 0.3 eV (16%). It moved their changes of work function, which depend strongly on the packing, by about 0.14 eV (12%) on average, and by up to 1.6 eV."], "members": [{"member": "R–COOH → RCOO* + H*", "rev-vdW-DF2": -2.37, "r²SCAN+rVV10": -2.62, "optB88-vdW": -2.61, "BEEF-vdW": -1.91}, {"member": "R–NH₂ → RNH₂*", "note": "Protons moved as it relaxed. In each cell the molecules have given 1 to the face, where by the equation they give none. The values are of the relaxed structure.", "rev-vdW-DF2": -1.2, "r²SCAN+rVV10": -1.38, "optB88-vdW": -1.4, "BEEF-vdW": -0.73}, {"member": "R–PO(OH)₂ → RPO₃H* + H*", "note": "A proton has passed between the cell's heads, which hold 0 and 2 acidic H, so the equation gives only their average form.", "rev-vdW-DF2": -2.84, "r²SCAN+rVV10": -3.16, "optB88-vdW": -3.11, "BEEF-vdW": -2.01}, {"member": "R–SH → RS* + H*", "note": "Protons moved as it relaxed. In each cell the molecules have given 1 to the face, where by the equation they give 2. The values are of the relaxed structure.", "rev-vdW-DF2": -1.33, "r²SCAN+rVV10": -1.5, "optB88-vdW": -1.52, "BEEF-vdW": -0.8}, {"member": "R–SO₃H → RSO₃* + H*", "rev-vdW-DF2": -2.55, "r²SCAN+rVV10": -2.88, "optB88-vdW": -2.83, "BEEF-vdW": -1.94}], "agreement": {"margin": 0.1, "all methods": {"on_each_member's_sign": {"agree": 5, "disagree": 0}, "on_each_pair's_order": {"agree": 6, "disagree": 0, "too_close_to_tell": 4}}, "r²SCAN+rVV10 against rev-vdW-DF2": {"on_each_member's_sign": {"agree": 5, "disagree": 0}, "on_each_pair's_order": {"agree": 10, "disagree": 0}, "mean_difference": -0.25, "mean_absolute_difference_as_percent_of_the_mean_size": 12.1, "mean_absolute_difference_in_changes_between_members_as_percent_of_their_mean_size": 10.2}, "optB88-vdW against rev-vdW-DF2": {"on_each_member's_sign": {"agree": 5, "disagree": 0}, "on_each_pair's_order": {"agree": 10, "disagree": 0}, "mean_difference": -0.236, "mean_absolute_difference_as_percent_of_the_mean_size": 11.5, "mean_absolute_difference_in_changes_between_members_as_percent_of_their_mean_size": 5.6}, "BEEF-vdW against rev-vdW-DF2": {"on_each_member's_sign": {"agree": 5, "disagree": 0}, "on_each_pair's_order": {"agree": 6, "disagree": 0, "too_close_to_tell": 4}, "mean_difference": 0.58, "mean_absolute_difference_as_percent_of_the_mean_size": 28.2, "mean_absolute_difference_in_changes_between_members_as_percent_of_their_mean_size": 19.6}}}, {"quantity": "the change of work function, in eV", "methods_and_checks": ["Plane-wave PAW DFT in VASP 6.6.1, at 0 K with no vibrations. rev-vdW-DF2 relaxed the structures, and r²SCAN+rVV10, optB88-vdW and BEEF-vdW are single points on those. These calculations missed our marks against measured monolayers, as their changes of work function are off by 69 to 87%, mostly too negative, and their energies are unchecked. A second, harder search of 55 random layers found a packing over 0.1 eV lower for 3 of them, by up to 0.3 eV (16%). It moved their changes of work function, which depend strongly on the packing, by about 0.14 eV (12%) on average, and by up to 1.6 eV."], "members": [{"member": "R–COOH → RCOO* + H*", "rev-vdW-DF2": -2.05, "r²SCAN+rVV10": -2.05, "optB88-vdW": -2.06, "BEEF-vdW": -1.94}, {"member": "R–NH₂ → RNH₂*", "note": "Protons moved as it relaxed. In each cell the molecules have given 1 to the face, where by the equation they give none. The values are of the relaxed structure.", "rev-vdW-DF2": -1.24, "r²SCAN+rVV10": -1.2, "optB88-vdW": -1.24, "BEEF-vdW": -1.16}, {"member": "R–PO(OH)₂ → RPO₃H* + H*", "note": "A proton has passed between the cell's heads, which hold 0 and 2 acidic H, so the equation gives only their average form.", "rev-vdW-DF2": -1.59, "r²SCAN+rVV10": -1.54, "optB88-vdW": -1.58, "BEEF-vdW": -1.48}, {"member": "R–SH → RS* + H*", "note": "Protons moved as it relaxed. In each cell the molecules have given 1 to the face, where by the equation they give 2. The values are of the relaxed structure.", "rev-vdW-DF2": -1.15, "r²SCAN+rVV10": -1.13, "optB88-vdW": -1.14, "BEEF-vdW": -1.06}, {"member": "R–SO₃H → RSO₃* + H*", "rev-vdW-DF2": -1.64, "r²SCAN+rVV10": -1.59, "optB88-vdW": -1.64, "BEEF-vdW": -1.51}], "agreement": {"margin": 0.3, "all methods": {"on_each_member's_sign": {"agree": 5, "disagree": 0}, "on_each_pair's_order": {"agree": 8, "disagree": 0, "too_close_to_tell": 2}}, "r²SCAN+rVV10 against rev-vdW-DF2": {"on_each_member's_sign": {"agree": 5, "disagree": 0}, "on_each_pair's_order": {"agree": 8, "disagree": 0, "too_close_to_tell": 2}, "mean_difference": 0.032, "mean_absolute_difference_as_percent_of_the_mean_size": 2.1, "mean_absolute_difference_in_changes_between_members_as_percent_of_their_mean_size": 5.9}, "optB88-vdW against rev-vdW-DF2": {"on_each_member's_sign": {"agree": 5, "disagree": 0}, "on_each_pair's_order": {"agree": 8, "disagree": 0, "too_close_to_tell": 2}, "mean_difference": 0.002, "mean_absolute_difference_as_percent_of_the_mean_size": 0.4, "mean_absolute_difference_in_changes_between_members_as_percent_of_their_mean_size": 2.3}, "BEEF-vdW against rev-vdW-DF2": {"on_each_member's_sign": {"agree": 5, "disagree": 0}, "on_each_pair's_order": {"agree": 8, "disagree": 0, "too_close_to_tell": 2}, "mean_difference": 0.104, "mean_absolute_difference_as_percent_of_the_mean_size": 6.8, "mean_absolute_difference_in_changes_between_members_as_percent_of_their_mean_size": 5.5}}}]}